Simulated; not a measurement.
{"property": "binding of a point defect to a dislocation", "host": "Ag", "host_structure": "fcc", "dislocation": "1/2⟨110⟩ edge dislocation", "burgers_vector": "1/2⟨110⟩, 2.87 Å long", "line": "⟨112⟩", "glide_plane": "{111}", "defect": "Ag vacancy", "series": ["Substitutes for Ag, and its vacancy, at the 1/2⟨110⟩ edge dislocation in Ag, by defect", "Ag vacancy at the dislocations of Ag, by dislocation", "A vacancy at the 1/2⟨110⟩ edge dislocation in fcc elements, by host"], "definition": "The defect's energy in the perfect crystal less that at its best place found at the core, each over the same cell without it, so that a positive value means attraction. The defect is defined by the atoms added and removed, and may take any shape.", "cell": "A periodic cell of 744 atoms, 9.9 Å long along the line, has two straight dislocations of opposite sign. Each lies 25 Å from the nearest other, and the cell was strained to cancel its mean normal stresses across the line, which leaves shear stresses of up to 0.5 GPa. Like dislocations repeat every 45 Å on a glide plane, which makes a split or spread core narrower than a lone one. One dislocation takes the defect.", "method": "Plane-wave PAW DFT in our DFT code, at 0 K, with no vibrations or spin–orbit coupling. Every run has a cutoff of 330 eV (the middle of its fade, and below the program's default for many elements), with our DFT code's larger frozen core for Ag, and Gaussian smearing of 0.25 eV. PBEsol relaxed the structures, at its own lattice. The values in r²SCAN and RPBE are single points on those, scaled to each one's own volume. Each supercell's energy follows our DFT code's search for lower electronic states, magnetic ones included. The reference is a perfect supercell of 288 atoms with the same length along the line. Forces are under 0.02 eV/Å, with the atoms over 11 Å across the line from the defect held, on a 1×1×2 k-mesh that is shifted by a quarter step. Half-shifted meshes of 2×2×6 and 3×3×6 in the two cells, run from the same moments with no new search, change PBEsol's binding by -0.03 eV, which is added to each method's value. They also decide between places within 0.08 eV.", "search": "At the core the learned potential PET-MAD made 39 relaxations, from unlike sites and from random leaps. DFT relaxed 3 structures: the lowest of those and some sites picked for their strain or bonding. The perfect crystal was searched likewise, with 1 in DFT.", "known_errors": "This kind of calculation narrowly missed its check against measurements. r²SCAN gave 9 of 13 bindings within a factor of 1.5 (median error 18%), while H in Al, N in Fe, O in Ta and Ag in Al were 36 to 70% too weak. Differences between like cases had 13 of 16 signs right, but a median error of 53%, where 50% was allowed. That covers only the hosts Al, Fe, Ni, Cu, Ag, Ta and W. In a test with embedded-atom potentials, this cell bound a vacancy 16% more strongly in Al and 26% more strongly in Cu than a cell over twice as wide. In 5 DFT repeats, a line at least half as long again changed the binding by 0.015 eV (3%) on average. In 11 random cases, a search twice as wide and from another seed changed none by over 0.03 eV (3%). On nine bindings in Al, Cu, Mo and W, eight of them in smaller cells, r²SCAN in VASP differed by 0.012 eV (2%) on average, and by at most 0.035 eV (9%). On 27 in Al, Nb and Ta it differed by 0.029 eV (4%) on average, and most for Fe, whose moments differed too: by 0.12 eV (14%) in Ta, and by 0.23 eV in Nb, where our DFT code found no binding. In 58 tests of r²SCAN, PBEsol and RPBE on small cells, these settings gave forces within 0.5% of those at 600 eV with the default cores.", "binding_energy_eV": {"PBEsol": 0.27, "r²SCAN": 0.22, "RPBE": 0.17}, "agreement": "All find attraction. They span 0.10 eV, or 45% of their mean size.", "by_place": {"about": "PBEsol's binding at each unlike place that it relaxed, on the relaxations' mesh, plus the finer meshes' change of the best place's binding. So the other rows can be 0.1 eV off.", "columns": ["x from the core's middle (Å)", "y", "the clean site's volume (% over the crystal's)", "nearest atoms", "binding (eV)"], "rows": [[-5.4, -0.9, -2.0, "11 Ag at 2.57–2.95 Å from the defect's middle", 0.27], [-4.1, -0.9, -1.9, "11 Ag at 2.54–2.96 Å from the defect's middle", 0.26], [18.1, -0.4, 0.0, "12 Ag at 2.80–2.85 Å from the defect's middle", 0.0, "between the dislocations"]]}, "structures_in_PBEsol": {"about": "Of the main states. Atoms are given in Å from the middle of the defect, with z along the line, and at the core y normal to {111}. The crystal's nearest neighbours are 2.87 Å apart.", "clean_core": {"atoms_unlike_the_crystal's_by_common_neighbour_analysis_in_4.96_ang_of_line": {"hcp": 12, "other": 9}}, "at_the_core": {"ang_from_the_core's_middle": 5.5, "side": "the extra half-plane's (compressed)", "clean_site's_Voronoi_volume_percent_over_the_crystal's": -2.0, "nearest_atoms": "11 Ag at 2.57–2.95 Å from the defect's middle", "ang_off_its_site": 0.0, "host_atoms_that_moved_over_0.3_bonds": 0, "moment_added_to_the_cell_muB": 0.0, "atoms": ["Ag -2.56 0.12 0.17", "Ag 2.60 0.03 -0.17", "Ag -1.27 0.05 -2.30", "Ag 1.30 0.01 2.30", "Ag -0.62 2.29 1.18", "Ag 0.87 2.30 -1.21", "Ag 1.29 -2.34 -0.84", "Ag -1.45 -2.30 -0.75", "Ag -0.09 -2.34 1.66", "Ag -1.36 0.01 2.61", "Ag 1.39 -0.03 -2.60", "Ag -2.20 2.47 -1.32", "Ag 2.45 2.39 1.30", "Ag 2.69 -2.37 1.59", "Ag -2.85 -2.26 1.77", "Ag -0.07 -2.37 -3.29"]}, "in_the_perfect_crystal": {"nearest_atoms": "12 Ag at 2.82–2.84 Å from the defect's middle", "ang_off_its_site": 0.0, "host_atoms_that_moved_over_0.3_bonds": 0, "moment_added_to_the_cell_muB": 0.0, "atoms": ["Ag -2.82 0.00 0.00", "Ag 2.82 0.00 0.00", "Ag 0.00 -2.31 1.63", "Ag 0.00 2.31 -1.63", "Ag 1.41 -2.31 -0.82", "Ag -1.41 2.31 0.82", "Ag -1.41 -2.31 -0.82", "Ag 1.41 2.31 0.82", "Ag 1.41 0.00 -2.46", "Ag -1.41 0.00 2.46", "Ag -1.41 0.00 -2.46", "Ag 1.41 0.00 2.46", "Ag 2.86 -2.33 1.65", "Ag -2.86 -2.34 1.65", "Ag -2.86 2.33 -1.65", "Ag 2.86 2.34 -1.65", "Ag 0.00 -2.33 -3.32", "Ag 0.00 2.33 3.32"]}}, "run_times": ["PBEsol relaxation of the host alone in the dipole's cell, with a search for lower electronic states, in our DFT code (744 atoms): 207 s on one H200.", "a search of a defect's sites and shapes, with the learned potential PET-MAD, 2 runs (288 to 744 atoms): 63 to 134 s each on 16 vCPUs (Intel Xeon).", "PBEsol relaxation of the defect in the dipole's cell, with a search for lower electronic states, in our DFT code, 2 runs (743 atoms): 198 to 201 s each on one H100.", "PBEsol relaxation of the defect in the dipole's cell, with a search for lower electronic states, in our DFT code (743 atoms): 199 s on one H200.", "PBEsol single point of the host alone in the dipole's cell, on a finer mesh, in our DFT code (744 atoms): 96 s on one H200.", "PBEsol single point of the defect in the dipole's cell, on a finer mesh, in our DFT code (743 atoms): 210 s on one H100.", "PBEsol single point of the defect in the dipole's cell, on a finer mesh, in our DFT code (743 atoms): 94 s on one H200.", "r²SCAN single point of the defect in the dipole's cell, with a search for lower electronic states, in our DFT code (743 atoms): 305 s on one H100.", "r²SCAN single point of the host alone in the dipole's cell, with a search for lower electronic states, in our DFT code (744 atoms): 300 s on one H100.", "RPBE single point of the defect in the dipole's cell, with a search for lower electronic states, in our DFT code (743 atoms): 191 s on one H100.", "RPBE single point of the host alone in the dipole's cell, with a search for lower electronic states, in our DFT code (744 atoms): 197 s on one H200.", "PBEsol relaxation of the host alone in the perfect supercell, with a search for lower electronic states, in our DFT code (288 atoms): 394 s on 32 vCPUs (AMD EPYC).", "PBEsol relaxation of the defect in the perfect supercell, with a search for lower electronic states, in our DFT code (287 atoms): 410 s on 32 vCPUs (AMD EPYC).", "PBEsol single point of the host alone in the perfect supercell, on a finer mesh, in our DFT code (288 atoms): 27 s on one H200.", "PBEsol single point of the defect in the perfect supercell, on a finer mesh, in our DFT code (287 atoms): 28 s on one H200.", "r²SCAN single point of the defect in the perfect supercell, with a search for lower electronic states, in our DFT code (287 atoms): 753 s on 32 vCPUs (AMD EPYC).", "r²SCAN single point of the host alone in the perfect supercell, with a search for lower electronic states, in our DFT code (288 atoms): 821 s on 32 vCPUs (AMD EPYC).", "RPBE single point of the defect in the perfect supercell, with a search for lower electronic states, in our DFT code (287 atoms): 417 s on 32 vCPUs (AMD EPYC).", "RPBE single point of the host alone in the perfect supercell, with a search for lower electronic states, in our DFT code (288 atoms): 510 s on 32 vCPUs (AMD EPYC)."]}